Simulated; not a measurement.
{"property": "local vibrational modes of a defect", "host": "SiGe, ordered as zinc blende (the real alloy is random)", "formula": "SiGe", "defect": "C on a site of Si paired with a vacancy of Si", "symbol": "C_Si–v_Si", "charge": "+1", "space_group_of_the_host": "F-43m", "series": ["Local modes of C on a site of Si paired with another defect, in SiGe, ordered as zinc blende (the real alloy is random)", "Local modes of C_Si–v_Si in SiGe, ordered as zinc blende (the real alloy is random), by charge", "Local modes of C_Si–v_Si(+1) across hosts"], "method": "Every value is calculated by DFT, and not measured, in the plane-wave PAW program VASP 6.6.1, and is in the meta-GGA r²SCAN unless it's under another method's name. The cell has 64 sites, on the lattice of r²SCAN in our DFT code, with a shifted 2×2×2 k-mesh, a cutoff of 500 eV and the PAW files C_GW_new, Ge_d and Si. Its charge has a uniform background, and its forces no correction for that. Each run began with a rough one in PBEsol, from neutral atoms, whose mismatch in charge can set off a BRMIX warning there. The form and spin that it starts from were the lowest at this charge in HSE06, in a search of many sites, shapes and spins in our DFT code, on an earlier build, in which this charge is stable for some Fermi levels. That leaves out states whose carrier spreads into the host's bands. Such a search misses a lower form in about 4% of cases. r²SCAN relaxed that start, and moved the light atom (C#1) by ±0.02 Å along three axes. The other force constants began as the perfect supercell's in r²SCAN, with guessed springs for new bonds. Those that a local mode needs were then calculated, by further moves along it, until at least 95% of it lay along calculated moves. That analysis is by our own code. To compare methods, the GGAs PBEsol and RPBE were each set to relax the defect in that cell, and to move it there along the highest of those modes, up to three (only the highest of a degenerate set), allowing for a small change in their shape. All keep that one lattice. Each method's own would change its values. There is no dispersion term, spin–orbit coupling, temperature or zero-point expansion of the lattice.", "lab_check": "For modes of heavier atoms, r²SCAN passed a check against 45 measured lines in semiconductors, with none in an oxide. It found no mode for one. Its harmonic values of the rest were 2.0% off on average and 9% at worst, and its changes between defects in one host were 8% off, with the right sign in 269 of the 270 that were over 3%. HSE06 was about 2% off, and PBEsol and RPBE 3 to 4% too low. Over both H and heavier atoms, 45 isotope shifts were 4.6% off. Most of the measured lines were read in abstracts, reviews and tables, and no mode in a gap of the host's bands was among them.", "known_error": "No larger cell was tried in this host. In silicon, a cell of this size with this k-mesh mostly gave wavenumbers up to 3% lower than one of 216 sites, and another structure for H beside Pt or Ag. Harder PAW files at 950 eV changed 115 defects' modes by 0.5% on average and 7% at most. Moving every atom changed three defects' by at most 0.2%. A mode near a band's edge can count as local in one cell and not in another, and one can be missed if it's weakly localised, above all in a gap, or if it lies mostly on a displaced neighbour. Under 1,000 cm⁻¹ HSE06's values, which come from its forces, are now and then rough. ", "definitions": "A local mode here lies outside the perfect crystal's phonon bands (over 1% above their top, or in a gap and 2.5% clear of them), and has at least 30% of its kinetic energy on the light atoms and their neighbours. The defect's other atoms may have modes of their own, which are given apart, and only where they were calculated and lie over 2% above the bands. The point group is that of the atoms within about 3 Å of the defect, to 0.05 Å. Modes that it makes degenerate are given as one, at their mean, since the cell's shape and its k-points can split them, and can lower the point group too. Wavenumbers are harmonic unless they're called anharmonic, and are for each element's commonest isotope. Whether a mode shows in infrared absorption or Raman scattering isn't calculated. A light atom's force constants and own wavenumbers are with every other atom held, along its three principal axes, and aren't lines of a spectrum. Its quartiles are those of the wavenumbers among which its kinetic energy along that axis is shared once all atoms move. Inside the host's bands these are rough, since they rest mostly on the perfect crystal's force constants, and are no sharp lines. A small v is a vacancy.", "notes": ["The perfect host's force constants were calculated with the PAW file Ge_d_GW in place of Ge_d.", "In the search this charge was stable over less than 0.15 eV of Fermi levels in HSE06, so it may not occur in equilibrium.", "A light atom's bond is 1.9% off that of the search, whose cell had 216 sites, so this cell may be too small for it.", "In a cell of 64 sites with one k-point its structure, its electrons or its highest mode changed, so the methods aren't compared there, and HSE06 wasn't run.", "Its values may then still depend on the cell's size and the k-points."], "structure_in_r²SCAN": {"shape": "One C lies on a 4-fold site of Si, with 4 Ge at 2.05 to 2.13 Å. A 4-fold site of Si is empty, 3.97 Å from the C.", "point_group": "Cs", "atoms_Å": {"C#1": "0.000 0.000 0.000", "Ge#2": "-1.145 1.146 1.257", "Ge#3": "-1.241 -1.202 -1.209", "Ge#4": "1.202 1.242 -1.209", "Ge#5": "1.217 -1.217 1.249"}, "largest_force_left_eV/Å": 0.004}, "electrons_in_r²SCAN": {"net_spin_μB": 1, "moments_in_the_atoms'_spheres_μB": {"Ge#2": 0.12}, "least_gap_within_one_spin_at_the_k_point_eV": 0.36, "energies_of_other_net_spins_above_it_unrelaxed_eV": {"3 μB": 0.67}}, "top_of_the_host's_phonon_bands_in_r²SCAN": "416 cm⁻¹, from the force constants of a perfect cell of 216 sites.", "local_modes": [{"r²SCAN_wavenumber_cm⁻¹": 545, "degeneracy": 1, "lies": "31% above the host's phonon bands", "shares_of_its_kinetic_energy": {"C#1": 0.93, "Ge#2": 0.04}, "moves_for_a_longest_of_1": {"C#1": "0.34 -0.34 -0.88", "Ge#2": "-0.04 0.04 0.06"}, "changes_of_bonds_with_those_moves": {"C#1–Ge#2": 1.0, "C#1–Ge#3": -0.53, "C#1–Ge#4": -0.52, "C#1–Ge#5": 0.14}, "direction_of_C#1's_move": "26° from a ⟨111⟩ direction", "isotopes_in_r²SCAN": [{"change": "¹³C in place of ¹²C at C#1", "wavenumber_cm⁻¹": 526, "shift_cm⁻¹": -19.9}], "by_method_cm⁻¹": {"r²SCAN": 545, "PBEsol": 533, "RPBE": 529}, "methods'_range_as_%_of_their_mean": 3.0}, {"r²SCAN_wavenumber_cm⁻¹": 527, "degeneracy": 1, "lies": "27% above the host's phonon bands", "shares_of_its_kinetic_energy": {"C#1": 0.93, "Ge#3": 0.02, "Ge#4": 0.02}, "moves_for_a_longest_of_1": {"C#1": "-0.71 -0.71 0.00", "Ge#3": "0.04 0.04 0.02", "Ge#4": "0.04 0.04 -0.02"}, "changes_of_bonds_with_those_moves": {"C#1–Ge#3": -0.88, "C#1–Ge#4": 0.88}, "direction_of_C#1's_move": "0° from a ⟨110⟩ direction", "isotopes_in_r²SCAN": [{"change": "¹³C in place of ¹²C at C#1", "wavenumber_cm⁻¹": 508, "shift_cm⁻¹": -19.1}], "by_method_cm⁻¹": {"r²SCAN": 527, "PBEsol": 523, "RPBE": 524}, "methods'_range_as_%_of_their_mean": 0.8}, {"r²SCAN_wavenumber_cm⁻¹": 485, "degeneracy": 1, "lies": "17% above the host's phonon bands", "shares_of_its_kinetic_energy": {"C#1": 0.91, "Ge#5": 0.03}, "moves_for_a_longest_of_1": {"C#1": "-0.62 0.62 -0.49", "Ge#5": "0.04 -0.04 0.03"}, "changes_of_bonds_with_those_moves": {"C#1–Ge#2": -0.43, "C#1–Ge#3": -0.32, "C#1–Ge#4": -0.32, "C#1–Ge#5": 1.06}, "direction_of_C#1's_move": "6° from a ⟨111⟩ direction", "isotopes_in_r²SCAN": [{"change": "¹³C in place of ¹²C at C#1", "wavenumber_cm⁻¹": 468, "shift_cm⁻¹": -17.2}], "by_method_cm⁻¹": {"r²SCAN": 485, "PBEsol": 482, "RPBE": 486}, "methods'_range_as_%_of_their_mean": 0.9}], "light_atoms_in_r²SCAN": [{"atom": "C#1", "neighbours_Å": {"Ge#2": 2.05, "Ge#3": 2.109, "Ge#4": 2.109, "Ge#5": 2.126}, "principal_axes": [{"axis": "-0.33 0.34 0.88", "force_constant_eV/Å²": 12.3, "own_wavenumber_cm⁻¹": 528, "quartiles_cm⁻¹": [550, 550, 550]}, {"axis": "0.71 0.71 -0.01", "force_constant_eV/Å²": 11.5, "own_wavenumber_cm⁻¹": 511, "quartiles_cm⁻¹": [530, 530, 530]}, {"axis": "-0.62 0.62 -0.47", "force_constant_eV/Å²": 9.71, "own_wavenumber_cm⁻¹": 469, "quartiles_cm⁻¹": [480, 480, 480]}]}], "bonds_by_method_Å": {"mean from C#1 to Ge#2, Ge#3, Ge#4 and Ge#5": {"r²SCAN": 2.099, "PBEsol": 2.087, "RPBE": 2.099}}, "host_crystal": {"primitive_cell_Å": ["2.7734 -2.7734 0.0000", "-2.7734 0.0000 -2.7734", "2.7734 2.7734 0.0000"], "supercell_matrices": {"64 sites": [[2, 4, 2], [2, 0, 2], [2, 0, -2]]}}, "run_times": ["r²SCAN relaxation, force constants and local modes, in VASP, in the small cell, on a 2×2×2 k-mesh (63 atoms): 7,002 s on 32 vCPUs (AMD EPYC).", "r²SCAN relaxation and displacements, in VASP, in the small cell (63 atoms): 2,167 s on 16 vCPUs (Intel Xeon).", "PBEsol relaxation and displacements, in VASP, in the small cell, on a 2×2×2 k-mesh (63 atoms): 1,423 s on 32 vCPUs (Intel Xeon).", "RPBE relaxation and displacements, in VASP, in the small cell, on a 2×2×2 k-mesh (63 atoms): 1,212 s on 32 vCPUs (AMD EPYC).", "r²SCAN single point at another spin, in VASP, in the small cell, on a 2×2×2 k-mesh (63 atoms): 347 s on 32 vCPUs (AMD EPYC)."]}